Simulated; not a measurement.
{"formula": "Ba6Cu2Al", "space_group": "Immm", "property": "Bader charges", "method": {"name": "r²SCAN, with Bader's analysis of the density", "program": "our DFT code", "known_error": "In our tests on over 100 crystals, our DFT code's and VASP's mean charges of an element differed by 0.01 e in the median, and by about 0.3 e at most, in perchlorates, where our DFT code's match a calculation with all the electrons."}, "notes": ["Sites are numbered by element in the order of the structure's list, and are given only where an element's atoms differ by 0.05 e or more.", "A Bader charge is not an oxidation state: in a salt it's usually smaller, and in an alloy it also counts how the atoms share the space.", "Our own script averages the atoms' charges, and gives any maximum of the density on a bond between two like atoms of a non-metal or metalloid to those atoms.", "Electrons between the atoms, as in an electride, count as an atom's unless the density has a maximum there.", "The remaining notes are on the crystal's structure and ground state.", "r²SCAN can give a metal moments that are too large, or that the real one lacks, and can choose the wrong order."], "values": {"mean_charges_e": {"Ba": 0.81, "Cu": -1.29, "Al": -2.01}, "charges_of_unlike_sites_e": {"Ba1": 0.75, "Ba2": 0.84, "Ba3": 0.86, "Cu1": -1.36, "Cu2": -1.21, "Al1": -2.08, "Al2": -1.93}, "mean_basin_volumes_Å3": {"Ba": 38.8, "Cu": 36.7, "Al": 59.3}, "electrons_outside_the_atoms_per_formula_unit": 0.3}, "structure": {"cell": {"a": 10.826, "b": 11.709, "c": 11.763}, "sites": [["Ba", "8l", 0, 0.3216, 0.2438], ["Ba", "8m", 0.1839, 0, 0.1621], ["Ba", "8n", 0.2778, 0.3291, 0], ["Cu", "4g", 0, 0.1805, 0], ["Cu", "4i", 0, 0, 0.3969], ["Al", "2b", 0, 0.5, 0.5], ["Al", "2d", 0.5, 0, 0.5]], "relaxed_in": "r²SCAN", "starting_structure": "a guess, made by putting other elements into a known structure and scaling its cell"}, "ground_state": {"method": "r²SCAN", "program": "our DFT code", "energy_above_hull_meV_per_atom": 83, "magnetic_order": "ferromagnetic"}, "notes_on_the_results": {"notes": ["The density has maxima away from the nuclei, whose 0.30 electrons per formula unit belong to no atom."]}, "run_times": {"this_property": ["Our DFT code, r²SCAN single point with Bader charges, 2 runs (18 atoms, 5×5×5 k-mesh, spin-polarised): 5.8 to 11 min each on 16 vCPUs (Intel Xeon)."]}}